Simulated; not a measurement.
{"material": "R-3 Ba₂BiSbO₆(10-14) on F-43m BeSe(110)", "family": "junctions of semiconductors and insulators", "design": {"substrate": "BeSe", "film": "Ba2BiSbO6", "fit": 1}, "method": "One abrupt interface between two stoichiometric slabs in vacuum, at 0 K, with the film strained to the substrate. Indices are on the axes of each space group's standard setting. Each crystal was relaxed beforehand in r²SCAN+rVV10 in VASP. The learned potential PET-MAD ranked its faces and endings, and with D3 chose the arrangement, and but for magnetic metals and some other magnets set the film's thinning and inner displacements and each slab's far face, which DFT holds as they are. r²SCAN+rVV10 in our DFT code (PAW, 480 eV, dipole correction) relaxed up to 6 Å on each side of the interface, and the same atoms of each slab alone, for up to three pairs of endings. The values are those of the pair with the highest work of separation less the cost of its two cuts, which is the potential's less what the bare slabs gain in DFT. Band edges are those of the unstrained bulk crystals in HSE06, plus any spin–orbit shift from r²SCAN in VASP, lined up by the atoms' potentials in each slab's middle, and followed to the interface along any field there.", "check_against_measurements": {"summary": "The valence offsets were compared with published measurements on 103 pairs, whatever face was measured, and the conduction offsets on 40, many of them derived from measured gaps. They were 0.91 and 0.93 eV off (root mean square). Half of the valence offsets were within 0.38 eV, but 19 missed by over 1 eV, and the worst by 3.9 eV. Sorted afterwards, those with a face that is said to be made neutral by a partly filled plane, or with a warning of a field, did no better than predicting no change, and those with a gap of over 6 eV were about 1.2 eV off. The work and the dipole are unchecked. About a fifth of the library was added after this comparison: most of its magnets, ordered alloys and semimetals, every crystal of over 24 atoms, and those with Pr, Nd or a noble gas.", "properties": {"valence offset": {"bar": "missed, with a mean error in a change of 0.92 eV, against a bar of 0.35 and 1.76 for predicting no change", "least_change_taken_as_resolved": "0.95 eV"}, "conduction offset": {"bar": "missed, with a mean error in a change of 0.70 eV, against a bar of 0.35 and 1.42 for predicting no change", "least_change_taken_as_resolved": "0.95 eV"}}}, "warnings": ["Nothing tests how far the two crystals would react in time, or whether this interface could be grown. Other faces, endings or oxygen contents can give very different values."], "caution": "Some of these results are doubtful; see the notes after them.", "substrate": {"formula": "BeSe", "space_group": "F-43m", "lattice_lengths_A": [5.156, 5.156, 5.156], "face": "(110)", "cells_in_the_ending": 1, "outer_planes_before_relaxing": "BeSe, BeSe at 1.8 Å", "on_the_relaxed_bare_face": "each element's outermost atom lies at a depth of 0.0 Å for Se and 0.5 Å for Be", "hse06_gap_eV": 3.34, "r2scan_rvv10_gap_without_spin_orbit_coupling_eV": 3.06, "spin_orbit_coupling_included": true, "bare_ionisation_energy_eV": 6.39, "bare_electron_affinity_eV": 3.05}, "film": {"formula": "Ba2BiSbO6", "space_group": "R-3", "lattice_lengths_A": [6.066, 6.066, 14.669], "face": "(10-14)", "cells_in_the_ending": 1, "outer_planes_before_relaxing": "O₂, Ba₂BiSbO₂ at 1.5 Å, O₃ at 2.9 Å (the cut goes through a plane of O₄, and leaves it partly filled, with O₂)", "on_the_relaxed_bare_face": "each element's outermost atom lies at a depth of 0.0 Å for O, 0.9 Å for Bi, 0.9 Å for Ba and 1.2 Å for Sb", "note": "The lattice lengths are the unstrained crystal's, and the bare levels the strained film's.", "hse06_gap_eV": 2.7, "r2scan_rvv10_gap_without_spin_orbit_coupling_eV": 2.34, "spin_orbit_coupling_included": true, "bare_ionisation_energy_eV": 5.59, "bare_electron_affinity_eV": 2.88}, "fit": "1 cell of Ba₂BiSbO₆(10-14) on 3 of BeSe(110), with [1-210] along [1-1-2], in 56.4 Å² and 120 atoms; the film is strained by +4.5% and +4.1% in the plane and −3.3% along its normal", "values": {"valence_offset_eV": -0.54, "conduction_offset_eV": -1.18, "work_of_separation_J_per_m2": 1.4, "shortest_distance_across_A": 1.53, "interface_dipole_eV": -1.35, "alignment": "staggered (type II), with the lower conduction edge in Ba₂BiSbO₆ and the higher valence edge in BeSe"}, "standard_errors": {}, "definitions": {"valence_offset_eV": "The film's valence edge less the substrate's.", "conduction_offset_eV": "The film's conduction edge less the substrate's.", "work_of_separation_J_per_m2": "The energy to part the interface into two relaxed slabs, with the film still strained.", "shortest_distance_across_A": "The shortest distance between an atom of the substrate and one of the film.", "interface_dipole_eV": "How far joining raises the film's levels against the substrate's, from where a common vacuum level puts them."}, "search": ["the learned potential PET-MAD, with D3's dispersion, relaxed 64 placings of 2 pairs of endings, and has a work of separation of 1.47 J/m² for this one", "BeSe ends, before relaxing and in one cell of its face, in BeSe, BeSe at 1.8 Å", "Ba₂BiSbO₆ ends, before relaxing and in one cell of its face, in O₂, Ba₂BiSbO₂ at 1.5 Å, O₃ at 2.9 Å (the cut goes through a plane of O₄, and leaves it partly filled, with O₂)"], "other_endings": ["in the same DFT with Ba₂BiSbO₆ ending in O₂, Ba₂BiSbO₂ at 1.7 Å (the cut goes through a plane of O₃, and leaves it partly filled, with O₂), which ranks 0.07 J/m² behind: valence offset −0.56 eV, conduction offset −1.20 eV, dipole −1.12 eV and work of separation 1.46 J/m², with a bare ionisation energy of 5.83 eV for Ba₂BiSbO₆ and O–Be nearest across (its joined cell's furthest atom, of O, moved 1.11 Å)"], "bonding": "shortest distance across 1.53 Å (O–Be, the film's atom first); contacts within 1.17 times their covalent radii and 0.7 Å of both atoms' shortest: O–Be 3.5 per nm² at 1.53–1.55 Å, Sb–Se 1.8 per nm² at 2.94 Å, Bi–Se 1.8 per nm² at 2.96 Å, Ba–Se 3.5 per nm² at 3.08–3.51 Å", "structure": {"cell_A": [[3.645, 5.156, 0.0], [-7.291, 5.156, 0.0], [0.0, 0.0, 48.0]], "symbols": "Be Se Be Se Be Se Be Se Be Se Be Se Be Se Be Se Be Se Be Se Be Se Be Se Be Se Be Se Be Se Be Se Be Se Be Se Be Se Be Se Be Se Be Se Be Se Be Se Be Se Be Se Be Se Be Se Be Se Be Se O O O Ba Bi Sb Ba O O O O O O Ba Bi Sb Ba O O O O O O Ba Bi Sb Ba O O O O O O Ba Bi Sb Ba O O O O O O Ba Bi Sb Ba O O O O O O Ba Bi Sb Ba O O O", "substrate_atoms": 60, "positions_from_the_learned_potential_A": [[-1.82, 7.36, 7.19], [-3.64, 6.36, 6.64], [-3.64, 5.17, 8.52], [-5.47, 3.87, 8.58], [-1.82, 7.73, 10.41], [-3.64, 6.44, 10.39], [-3.65, 5.16, 12.21], [-5.47, 3.87, 12.21], [-1.82, 7.73, 14.03], [-3.65, 6.44, 14.03], [-3.65, 5.16, 15.85], [-5.47, 3.87, 15.85], [-1.82, 7.73, 17.68], [-3.65, 6.44, 17.68], [-3.65, 5.13, 19.5], [-1.84, 9.01, 19.52], [-1.85, 7.65, 21.32], [-3.67, 6.37, 21.33], [-3.81, 5.16, 23.29], [-1.9, 8.87, 23.22], [-5.47, 7.36, 7.19], [0.0, 1.21, 6.64], [0.0, 0.01, 8.52], [1.82, 3.87, 8.58], [-5.47, 7.73, 10.41], [0.0, 1.28, 10.39], [-7.29, 5.16, 12.21], [1.82, 3.87, 12.21], [1.82, 2.58, 14.03], [0.0, 1.29, 14.03], [0.0, 0.0, 15.85], [1.82, 3.87, 15.85], [-5.47, 7.73, 17.68], [0.0, 1.29, 17.68], [3.64, 5.15, 19.47], [1.82, 3.87, 19.44], [-5.43, 7.68, 21.19], [-0.01, 1.33, 21.28], [-3.64, 9.96, 22.62], [1.84, 3.79, 22.92], [-1.82, 2.21, 7.19], [0.0, 6.36, 6.64], [0.0, 5.17, 8.52], [-1.82, 3.87, 8.58], [-1.82, 2.57, 10.41], [0.0, 6.44, 10.39], [0.0, 5.16, 12.21], [-1.82, 3.87, 12.21], [-1.82, 2.58, 14.03], [0.0, 6.44, 14.03], [0.0, 5.16, 15.85], [-1.82, 3.87, 15.85], [-1.82, 2.58, 17.68], [0.0, 6.44, 17.68], [0.01, 5.18, 19.52], [-1.8, 3.88, 19.5], [-1.84, 2.67, 21.37], [0.02, 6.49, 21.34], [0.21, 5.27, 23.23], [-1.79, 3.98, 23.18], [-5.71, 4.16, 41.36], [-0.64, 3.68, 41.35], [-1.19, 6.26, 40.16], [-3.24, 3.71, 40.42], [-3.1, 7.81, 40.5], [0.28, 4.86, 40.17], [0.49, 1.23, 40.41], [1.95, 3.69, 40.16], [1.48, 6.35, 39.64], [-4.44, 5.71, 39.02], [-0.37, 4.04, 38.52], [-2.68, 8.58, 38.54], [0.54, 1.01, 37.45], [2.13, 3.47, 37.42], [-1.55, 2.3, 37.43], [-5.2, 4.82, 37.47], [-1.59, 6.19, 37.41], [-3.66, 3.43, 37.45], [-4.09, 5.98, 36.24], [1.09, 5.74, 36.11], [-2.42, 9.07, 35.88], [-0.89, 3.69, 35.75], [-1.26, 6.26, 34.53], [-3.46, 3.57, 34.56], [-3.41, 7.42, 34.54], [0.23, 4.84, 34.54], [0.29, 0.95, 34.52], [1.72, 3.43, 34.55], [1.35, 6.0, 33.33], [-4.41, 5.77, 33.2], [-0.63, 3.94, 32.97], [-2.74, 8.87, 32.85], [0.53, 1.12, 31.62], [1.97, 3.59, 31.66], [-1.62, 2.29, 31.64], [-5.27, 4.86, 31.64], [-1.57, 6.13, 31.61], [-3.78, 3.45, 31.65], [-4.15, 6.02, 30.43], [1.03, 5.79, 30.3], [-2.48, 9.12, 30.07], [-0.95, 3.73, 29.94], [-1.35, 6.3, 28.75], [-3.44, 3.54, 28.8], [-3.46, 7.43, 28.8], [0.16, 4.88, 28.71], [0.13, 1.04, 28.67], [1.68, 3.48, 28.78], [1.27, 6.09, 27.51], [-4.44, 5.75, 27.46], [-0.65, 3.96, 27.16], [-2.8, 8.69, 26.79], [0.59, 0.99, 25.84], [1.8, 3.49, 25.98], [-1.98, 2.21, 25.59], [-5.24, 4.85, 25.91], [-1.75, 6.2, 25.92], [-3.81, 3.37, 26.1], [-4.06, 5.86, 24.64], [0.46, 5.89, 24.59]], "relaxed_positions_A": [[-1.82, 7.36, 7.19], [-3.64, 6.36, 6.64], [-3.64, 5.17, 8.52], [-5.47, 3.87, 8.58], [-1.82, 7.73, 10.41], [-3.64, 6.44, 10.39], [-3.65, 5.16, 12.21], [-5.47, 3.87, 12.21], [-1.82, 7.73, 14.03], [-3.65, 6.44, 14.03], [-3.65, 5.16, 15.85], [-5.47, 3.87, 15.85], [-1.82, 7.73, 17.68], [-3.65, 6.44, 17.68], [-3.65, 5.14, 19.51], [-1.84, 9.01, 19.52], [-1.85, 7.64, 21.31], [-3.67, 6.38, 21.34], [-3.82, 5.18, 23.31], [-1.89, 8.89, 23.23], [-5.47, 7.36, 7.19], [0.0, 1.21, 6.64], [0.0, 0.01, 8.52], [1.82, 3.87, 8.58], [-5.47, 7.73, 10.41], [0.0, 1.28, 10.39], [-7.29, 5.16, 12.21], [1.82, 3.87, 12.21], [1.82, 2.58, 14.03], [0.0, 1.29, 14.03], [0.0, 0.0, 15.85], [1.82, 3.87, 15.85], [-5.47, 7.73, 17.68], [0.0, 1.29, 17.68], [3.63, 5.15, 19.47], [1.82, 3.87, 19.45], [-5.43, 7.69, 21.21], [-0.01, 1.33, 21.29], [-3.63, 9.99, 22.65], [1.85, 3.8, 22.95], [-1.82, 2.21, 7.19], [0.0, 6.36, 6.64], [0.0, 5.17, 8.52], [-1.82, 3.87, 8.58], [-1.82, 2.57, 10.41], [0.0, 6.44, 10.39], [0.0, 5.16, 12.21], [-1.82, 3.87, 12.21], [-1.82, 2.58, 14.03], [0.0, 6.44, 14.03], [0.0, 5.16, 15.85], [-1.82, 3.87, 15.85], [-1.82, 2.58, 17.68], [0.0, 6.44, 17.68], [0.01, 5.18, 19.52], [-1.81, 3.88, 19.5], [-1.84, 2.66, 21.37], [0.02, 6.49, 21.34], [0.21, 5.27, 23.24], [-1.8, 3.98, 23.2], [-5.7, 4.16, 41.38], [-0.63, 3.68, 41.37], [-1.19, 6.26, 40.19], [-3.24, 3.71, 40.44], [-3.1, 7.81, 40.52], [0.29, 4.86, 40.2], [0.5, 1.23, 40.43], [1.96, 3.68, 40.19], [1.49, 6.35, 39.66], [-4.43, 5.71, 39.04], [-0.36, 4.04, 38.54], [-2.67, 8.58, 38.56], [0.55, 1.01, 37.47], [2.14, 3.47, 37.44], [-1.54, 2.3, 37.45], [-5.19, 4.81, 37.49], [-1.58, 6.19, 37.44], [-3.66, 3.43, 37.47], [-4.08, 5.98, 36.26], [1.1, 5.74, 36.13], [-2.41, 9.07, 35.9], [-0.88, 3.69, 35.78], [-1.25, 6.26, 34.55], [-3.46, 3.57, 34.59], [-3.4, 7.42, 34.56], [0.24, 4.84, 34.56], [0.29, 0.95, 34.54], [1.73, 3.42, 34.58], [1.36, 6.0, 33.36], [-4.4, 5.76, 33.23], [-0.62, 3.94, 33.0], [-2.74, 8.86, 32.87], [0.54, 1.12, 31.65], [1.98, 3.59, 31.68], [-1.61, 2.28, 31.66], [-5.26, 4.86, 31.66], [-1.56, 6.13, 31.63], [-3.77, 3.45, 31.67], [-4.14, 6.02, 30.45], [1.04, 5.79, 30.32], [-2.47, 9.11, 30.09], [-0.95, 3.73, 29.96], [-1.37, 6.29, 28.8], [-3.44, 3.54, 28.81], [-3.44, 7.42, 28.82], [0.17, 4.88, 28.74], [0.13, 1.03, 28.67], [1.69, 3.49, 28.8], [1.24, 6.1, 27.53], [-4.44, 5.76, 27.49], [-0.64, 3.95, 27.2], [-2.75, 8.68, 26.83], [0.6, 0.96, 25.87], [1.81, 3.46, 26.01], [-2.0, 2.22, 25.57], [-5.22, 4.85, 25.93], [-1.74, 6.18, 25.95], [-3.77, 3.39, 26.13], [-4.05, 5.86, 24.68], [0.45, 5.92, 24.61]], "largest_force_eV_per_A": 0.041}, "notes_on_the_results": {"known_limit": "Our DFT code often warns that a k-mesh, which is shifted off Γ, lacks the crystal's symmetry. For 107 bulk crystals with that warning, the HSE06 gaps were within 0.1 eV of VASP's. Its effect on the slabs is untested. Ba₂BiSbO₆'s gap here, which adds spin–orbit shifts from r²SCAN in VASP to HSE06's edges at a set of k-points, is probably wider than HSE06's own. ", "warnings": ["In the slab of Ba₂BiSbO₆, the elements' potentials have shifted from the bulk's by amounts that differ by 0.36 eV, and their mean places its edges.", "Ba₂BiSbO₆'s bare levels, and so the dipole, are those of its partly filled plane, and may be far from a real surface's. So may the line-up, where the crystals hardly bond."]}, "run_times": ["structure search with the learned potential PET-MAD and D3 (120 atoms): 361 s on 16 vCPUs (AMD EPYC).", "r²SCAN+rVV10 potentials and edges of a bulk crystal in our DFT code, 2 runs (2 to 10 atoms): 5 s each on 16 vCPUs (AMD EPYC, Intel Xeon).", "HSE06 band edges of a bulk crystal in our DFT code, 2 runs (2 to 10 atoms): 9 to 11 s each on 16 vCPUs (AMD EPYC, Intel Xeon).", "r²SCAN+rVV10 relaxation of a slab in our DFT code, 5 runs (60 to 120 atoms): 45 to 469 s each on 16 vCPUs (AMD EPYC, Intel Xeon).", "r²SCAN+rVV10 single point of a slab in our DFT code, 5 runs (60 to 120 atoms): 54 to 313 s each on 16 vCPUs (Intel Xeon)."]}